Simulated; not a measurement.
{"material": "RhPb", "structure_type": "space group P6/mmm", "space_group": "P6/mmm (191)", "method": "Plane-wave PAW DFT, on a perfect, fully ordered crystal. r²SCAN, PBEsol and RPBE each relaxed it at 0 K within its space group, and searched its primitive cell for a lower electronic or magnetic state. Each keeps its own lattice. The main method is r²SCAN, whose lattice and moments any further method takes, with no such search. Spin–orbit coupling is left out unless it's named. The values are thermal means at 295 K over the interpolated bands' Fermi surface, of both spins. ρλ is the resistivity times the mean free path if every state has the same path, and at equal specularity and reflection a lower one usually means that walls and grain boundaries cost less. Its mean is that of the mean conductivity. The ballistic conductance is per area of the named plane. Sheets are counted in the double-zone scheme where the space group sticks bands together. A separate HSE06 run did search for a lower state, and the doubts give its result. These values have no lab check of their own.", "conventional_cell_by_method": {"r²SCAN": {"a_A": 5.7052, "c_A": 4.4605}, "PBEsol": {"a_A": 5.6628, "c_A": 4.4428}, "RPBE": {"a_A": 5.7999, "c_A": 4.5582}}, "primitive_cell_in_r²SCAN": {"vectors_A": [[5.7052, 0.0, 0.0], [-2.8526, 4.9409, 0.0], [0.0, 0.0, 4.4605]], "fractional_sites": [["Rh", 0.5, 0.0, 0.0], ["Rh", 0.0, 0.5, 0.0], ["Rh", 0.5, 0.5, 0.0], ["Pb", 0.0, 0.0, 0.0], ["Pb", 0.3333, 0.6667, 0.5], ["Pb", 0.6667, 0.3333, 0.5]]}, "doubts": ["Some of these results are doubtful; see the notes after them."], "by_method": {"r²SCAN": {"rho_lambda_1e-16_ohm_m2": {"along a": 49.4, "along c": 6.57, "mean": 15.6}, "ballistic_conductance_1e15_S_m2": {"(0001)": 0.837, "(10-10)": 0.238, "(11-20)": 0.243, "(10-11)": 0.636, "mean over all planes": 0.482}, "area_of_both_spins_per_A2": 19.6, "mean_speed_1e5_m_s": 8.42, "states_per_eV_and_atom": 0.324}, "PBEsol": {"rho_lambda_1e-16_ohm_m2": {"along a": 49.2, "along c": 6.41, "mean": 15.3}, "ballistic_conductance_1e15_S_m2": {"(0001)": 0.858, "(10-10)": 0.242, "(11-20)": 0.247, "(10-11)": 0.649, "mean over all planes": 0.491}, "area_of_both_spins_per_A2": 20.0, "mean_speed_1e5_m_s": 7.99, "states_per_eV_and_atom": 0.338}, "RPBE": {"rho_lambda_1e-16_ohm_m2": {"along a": 49.4, "along c": 6.82, "mean": 16.0}, "ballistic_conductance_1e15_S_m2": {"(0001)": 0.806, "(10-10)": 0.232, "(11-20)": 0.238, "(10-11)": 0.616, "mean over all planes": 0.468}, "area_of_both_spins_per_A2": 19.1, "mean_speed_1e5_m_s": 7.44, "states_per_eV_and_atom": 0.374}, "r²SCAN with spin–orbit coupling": {"rho_lambda_1e-16_ohm_m2": {"along a": 56.0, "along c": 6.49, "mean": 15.8}, "ballistic_conductance_1e15_S_m2": {"(0001)": 0.838, "(10-10)": 0.216, "(11-20)": 0.221, "(10-11)": 0.636, "mean over all planes": 0.474}, "area_of_both_spins_per_A2": 19.3, "mean_speed_1e5_m_s": 7.7, "states_per_eV_and_atom": 0.364}, "LAK": {"rho_lambda_1e-16_ohm_m2": {"along a": 47.7, "along c": 6.57, "mean": 15.5}, "ballistic_conductance_1e15_S_m2": {"(0001)": 0.839, "(10-10)": 0.243, "(11-20)": 0.248, "(10-11)": 0.639, "mean over all planes": 0.485}, "area_of_both_spins_per_A2": 19.8, "mean_speed_1e5_m_s": 8.53, "states_per_eV_and_atom": 0.322}, "TASK": {"rho_lambda_1e-16_ohm_m2": {"along a": 50.5, "along c": 6.71, "mean": 15.9}, "ballistic_conductance_1e15_S_m2": {"(0001)": 0.817, "(10-10)": 0.231, "(11-20)": 0.235, "(10-11)": 0.624, "mean over all planes": 0.471}, "area_of_both_spins_per_A2": 19.2, "mean_speed_1e5_m_s": 8.87, "states_per_eV_and_atom": 0.301}, "HSE06": {"rho_lambda_1e-16_ohm_m2": {"along a": 52.9, "along c": 6.75, "mean": 16.1}, "ballistic_conductance_1e15_S_m2": {"(0001)": 0.815, "(10-10)": 0.229, "(11-20)": 0.233, "(10-11)": 0.617, "mean over all planes": 0.465}, "area_of_both_spins_per_A2": 19.0, "mean_speed_1e5_m_s": 10.3, "states_per_eV_and_atom": 0.259}}, "mean_rho_lambda": {"range_across_methods_as_percent_of_their_mean": 5.5, "over_copper's_in_the_same_functional": {"r²SCAN": 2.37, "PBEsol": 2.34, "RPBE": 2.32, "r²SCAN with spin–orbit coupling": 2.4, "LAK": 2.35, "TASK": 2.42, "HSE06": 2.45}}, "sheets_in_r²SCAN_at_0_K_with_at_least_1_percent_of_the_area": [{"copies": 1, "form": "open", "percent_of_the_area": 29.0, "mean_speed_1e5_m_s": 9.55}, {"copies": 2, "form": "open", "percent_of_the_area": 30.0, "mean_speed_1e5_m_s": 8.88}, {"copies": 2, "form": "open", "percent_of_the_area": 30.0, "mean_speed_1e5_m_s": 7.99}, {"copies": 1, "form": "closed, around electrons", "percent_of_the_area": 9.4, "mean_speed_1e5_m_s": 5.15}, {"copies": 1, "form": "closed, around electrons", "percent_of_the_area": 1.2, "mean_speed_1e5_m_s": 3.7}], "percent_of_the_projected_states_within_0.1_eV_of_the_Fermi_level_in_r²SCAN": {"Rh s": 2, "Rh p": 1, "Rh d": 49, "Pb s": 5, "Pb p": 43, "Pb d": 1}, "notes_on_the_results": {"doubts": ["In r²SCAN and RPBE the program warned that its phonons hadn't converged with their meshes.", "Its lattice has imaginary harmonic phonons at 295 K in r²SCAN, PBEsol, RPBE and r²SCAN with spin–orbit coupling, of up to 11i meV. Whether the real crystal keeps this structure wasn't calculated.", "In HSE06 the program warned of a possible lower state, with a gap or unpaired spins, though true metals can get that warning too. A search of the primitive cell found none."]}, "run_times": ["r²SCAN relaxation of the crystal, with a search for lower electronic states, in the DFT code (6 atoms): 41 s on 32 vCPUs (AMD EPYC).", "PBEsol relaxation of the crystal, with a search for lower electronic states, in the DFT code (6 atoms): 59 s on 32 vCPUs (Intel Xeon).", "RPBE relaxation of the crystal, with a search for lower electronic states, in the DFT code (6 atoms): 35 s on 32 vCPUs (Intel Xeon).", "r²SCAN Fermi surface, in the DFT code (6 atoms): 17 s on 16 vCPUs (Intel Xeon 6975P-C).", "PBEsol Fermi surface, in the DFT code (6 atoms): 14 s on 16 vCPUs (Intel Xeon).", "RPBE Fermi surface, in the DFT code (6 atoms): 10 s on 16 vCPUs (Intel Xeon).", "r²SCAN with spin–orbit coupling Fermi surface, in the DFT code (6 atoms): 84 s on 16 vCPUs (Intel Xeon).", "LAK Fermi surface, in the DFT code (6 atoms): 13 s on 16 vCPUs (Intel Xeon).", "TASK Fermi surface, in the DFT code (6 atoms): 16 s on 16 vCPUs (Intel Xeon 6975P-C).", "HSE06 Fermi surface, in the DFT code (6 atoms): 56 s on 16 vCPUs (Intel Xeon).", "HSE06 Fermi surface after a search for lower electronic states, in the DFT code (6 atoms): 156 s on 16 vCPUs (AMD EPYC)."]}